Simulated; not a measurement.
{"property": "nucleation of a metal on a surface: a small cluster, flat against heaped", "metal": "Ta", "atoms": 6, "substrate": "bare tetragonal W₂N(001), of the β-Mo₂N type", "series": ["Ta clusters on bare tetragonal W₂N(001), of the β-Mo₂N type, by the number of atoms", "Clusters of 6 atoms on bare tetragonal W₂N(001), of the β-Mo₂N type, by the metal", "Clusters of 6 Ta atoms, by the substrate"], "slab": "The slab was cut from the bulk crystal, with 4 atomic layers. The lowest 2 are held at the bulk's places. Its cell has 96 atoms. This ordered crystal is a model of the cubic phase, whose N atoms are disordered. So a structure in which the slab's atoms have moved far can count some of that gain as binding.", "method": "Plane-wave PAW DFT, with a dipole correction, a 3×3 k-mesh and 0.15 eV of Gaussian smearing, from which the energies are extrapolated to none. PBEsol (cutoff 510 eV) chose the structures. r²SCAN+rVV10 (510 eV) and RPBE (510 eV) relaxed those again wherever they give a value, with no wider search. All are on r²SCAN+rVV10's lattice. In the DFT code each final energy had a search for lower electronic states with collinear spins, which doesn't try every magnetic order. There is no spin–orbit, zero-point or thermal term, and no vibrations were calculated. The free atom is in each method's lowest state, which needn't be the real atom's.", "search": "The learned potentials PET-MAD-S v1.6.0 and PET-OMat-S v1.0.0 (with D3) and a third one relaxed 510 random, grown and altered starts, and any that split or came within 4.3 Å of its periodic image was dropped. PBEsol at 450 eV on a 2×2 k-mesh shifted off Γ began to relax 25 of their low structures, and went on with 9, of which 4 had the full settings. A potential also chose some of the relaxations' steps, but every structure here ends on DFT's own forces (at most 0.06 eV/Å, or 0.08 in the other relaxed methods).", "definitions": "A cluster is heaped if an atom sits on top of others, or stands over 1.2 Å above one and clearly further from the slab, so an upright one counts. Any other is called flat, and can be tilted, puckered or even three-dimensional. Either may be a saddle. One under which a bond of the slab has parted counts apart, as reacted. Reactions, alloying and defects weren't searched for. But for their difference, the energies are of the lower of flat and heaped, and a positive binding is a gain.", "known_errors": "This method missed our own marks against measurements. In r²SCAN+rVV10, dimers' binding on metals had a median error of 47% (0.09 eV; always guessing the measured median gives 34%), too strong in 6 of 14, with the right sign in 10 of 11 changes over 0.1 eV. Lone atoms' binding, nearly all on metals, had a median error of 26% (0.53 eV; always guessing the measured median gives 15%), too strong in 21 of 26, with the right sign in 48 of 62 changes over 0.1 eV. Whether the flat cluster of six is the lower gave the observed wetting in 50 of 59 pairs, and wrongly said 'wets' in 9 and 'does not wet' in 0, while guessing that metals alone are wetted gets 50. No nitride, silica or passivated face was among these. A search of twice the effort from another seed, on 25 random pairs of this sort, ended over 0.1 eV lower for 8 of 129 structures and as much higher for 1 (by at most 1.2 eV, or 11% of that one's binding against free atoms). It found 6 forms that the first hadn't, and missed 3. With a denser mesh (and a metal one layer thicker) or a wider sheet, the binding per atom of 12 clusters of four against free atoms moved by at most 0.09 eV (2%). Heaped less flat moved by at most 0.11 eV (10% of its mean size), but for one case whose new search missed the lowest heap, by 2.0 eV.", "doubts": ["Some of these results are doubtful; see the notes after them."], "energies_eV": {"heaped less flat, for the whole cluster (positive if flat is lower)": {"PBEsol": 0.6, "r²SCAN+rVV10": 0.69, "RPBE": 0.39}, "binding per atom, against lone adatoms": {"PBEsol": 0.81, "r²SCAN+rVV10": 0.86, "RPBE": 0.8}, "binding of the last atom, against a lone adatom": {"PBEsol": 0.98, "r²SCAN+rVV10": 0.98, "RPBE": 0.97}, "energy per atom over the bulk metal": {"PBEsol": 0.79, "r²SCAN+rVV10": 0.72, "RPBE": 0.89}, "binding per atom, against free atoms": {"PBEsol": 8.15, "r²SCAN+rVV10": 7.58, "RPBE": 6.59}, "binding against two clusters, of 4 and 2 atoms": {"PBEsol": 1.44, "r²SCAN+rVV10": 1.46, "RPBE": 1.43}, "binding against two clusters, of 3 and 3 atoms": {"PBEsol": 1.96, "r²SCAN+rVV10": 1.82, "RPBE": 2.06}}, "agreement_on_the_sign": {"heaped less flat, for the whole cluster (positive if flat is lower)": "all 3 methods agree", "binding per atom, against lone adatoms": "all 3 methods agree"}, "reacted_over_the_lowest_intact_in_PBEsol_eV": -2.37, "structures_in_PBEsol": {"surface_cell_ang": [[12.1, 0.0], [0.0, 12.1]], "flat": {"shape": "planar", "raised_atoms": 0, "distances_between_neighbours_ang": [2.75, 2.75, 2.75, 2.75, 2.77, 2.78, 3.36], "each_atom's_nearest_in_the_slab_ang": ["N 2.00", "W 2.58, W 2.72, W 2.75", "N 2.08", "W 2.58, W 2.72, W 2.75", "W 2.62, W 2.64, W 2.75, W 2.85", "W 2.62, W 2.64, W 2.75, W 2.85"], "heights_over_the_clean_slab's_highest_atom_but_H_ang": [1.59, 1.55, 1.65, 1.55, 1.45, 1.45], "largest_move_of_a_slab_atom_but_H_ang": 0.42, "bader_charge_e": 2.0, "atoms'_Hirshfeld_moments_muB": [0.0, 0.0, 0.0, 0.0, 0.0, 0.0], "moment_of_the_cell_muB": 0.0, "work_function_eV": 3.87, "binding_within_the_cluster_lifted_off_and_frozen_eV": 20.39, "binding_of_that_frozen_cluster_to_the_slab_eV": 28.48, "distance_to_its_periodic_image_ang": 6.6, "atoms_from_its_middle_ang": ["Ta 2.53 -2.53 0.05", "Ta -0.22 -2.16 0.01", "Ta -0.57 0.57 0.11", "Ta 2.16 0.22 0.01", "Ta -0.59 3.31 -0.09", "Ta -3.31 0.59 -0.09"], "nearest_slab_atoms_ang": ["N 2.55 -2.55 -1.95", "N -0.52 0.52 -1.97", "W 0.98 -0.98 -1.95", "W -2.05 2.05 -1.86", "W -2.10 -1.14 -1.67", "W 1.14 2.10 -1.67", "W 0.89 -4.00 -1.71", "W 4.00 -0.89 -1.71", "W -2.00 4.96 -1.78", "W -4.96 2.00 -1.78", "W 0.93 5.02 -1.80", "W -5.02 -0.94 -1.80", "W 4.06 -4.06 -1.87", "W 4.00 1.98 -1.81", "W -1.98 -4.00 -1.81"]}, "heaped": {"shape": "three-dimensional", "raised_atoms": 1, "distances_between_neighbours_ang": [2.52, 2.55, 2.58, 2.6, 2.87, 3.08, 3.1, 3.11, 3.16], "each_atom's_nearest_in_the_slab_ang": ["W 2.67, W 2.71, W 2.74, W 2.79", "N 2.04", "W 2.72, W 2.73, W 2.75, W 2.83", "W 2.58, W 2.68, W 2.69, W 2.74", "N 2.03", "W 3.06"], "heights_over_the_clean_slab's_highest_atom_but_H_ang": [1.48, 1.65, 1.56, 1.4, 1.63, 2.89], "largest_move_of_a_slab_atom_but_H_ang": 0.39, "bader_charge_e": 1.91, "atoms'_Hirshfeld_moments_muB": [0.0, 0.0, 0.0, 0.0, 0.0, 0.0], "moment_of_the_cell_muB": 0.0, "work_function_eV": 3.77, "binding_within_the_cluster_lifted_off_and_frozen_eV": 23.25, "binding_of_that_frozen_cluster_to_the_slab_eV": 25.02, "distance_to_its_periodic_image_ang": 6.1, "atoms_from_its_middle_ang": ["Ta -1.73 -0.80 -0.29", "Ta 1.37 -0.85 -0.12", "Ta 1.24 2.25 -0.21", "Ta 1.22 -3.71 -0.37", "Ta -1.84 2.35 -0.14", "Ta -0.27 0.74 1.13"], "nearest_slab_atoms_ang": ["N -1.78 2.23 -2.16", "N 1.34 -0.71 -2.15", "W -0.37 -2.41 -1.93", "W 2.77 -2.30 -2.04", "W 2.77 -5.21 -1.99", "W -0.23 0.75 -1.93", "W -0.20 3.80 -1.95", "W -3.35 0.65 -1.96", "W -0.22 -5.32 -2.04", "W 2.85 0.87 -1.95", "W -3.30 -2.29 -2.04", "W -3.28 3.78 -2.09", "W 2.76 3.77 -2.04"]}, "reacted": {"shape": "planar", "distances_between_neighbours_ang": [2.73, 2.73, 2.73, 2.73, 2.86, 2.86, 3.33, 3.35], "each_atom's_nearest_in_the_slab_ang": ["N 2.02", "N 1.96", "N 1.96", "N 2.02", "W 2.57, W 2.78, W 2.78", "W 2.72, W 2.83, W 2.83"], "heights_over_the_clean_slab's_highest_atom_but_H_ang": [1.62, 1.54, 1.54, 1.62, 1.62, 1.66], "slab_bonds_parted": {"N–W": 6}, "largest_move_of_a_slab_atom_but_H_ang": 1.79, "bader_charge_e": 2.68, "atoms'_Hirshfeld_moments_muB": [0.0, 0.0, 0.0, 0.0, 0.0, 0.0], "moment_of_the_cell_muB": 0.0, "work_function_eV": 3.8, "distance_to_its_periodic_image_ang": 6.6, "atoms_from_its_middle_ang": ["Ta 0.59 -2.47 0.02", "Ta 3.06 0.69 -0.06", "Ta 0.69 3.06 -0.06", "Ta -2.47 0.59 0.02", "Ta -2.11 -2.11 0.02", "Ta 0.24 0.24 0.06"], "nearest_slab_atoms_ang": ["N 0.58 4.97 -0.49", "N 4.97 0.58 -0.49", "N 0.53 -2.57 -2.00", "N -2.57 0.53 -2.00", "W 2.08 2.08 -1.98", "W -1.00 -1.00 -2.01", "W -0.97 2.01 -1.78", "W 2.01 -0.97 -1.78", "W -1.13 -4.00 -1.77", "W -4.00 -1.13 -1.77", "W 2.10 -4.02 -1.95", "W -4.02 2.10 -1.95", "W 5.15 2.05 -1.81", "W 2.05 5.15 -1.81", "W -0.88 5.08 -1.85", "W 5.08 -0.88 -1.85", "W -3.97 -3.97 -1.86"]}}, "lone_adatom": {"binding_against_the_free_atom_eV": {"PBEsol": 7.33, "r²SCAN+rVV10": 6.72, "RPBE": 5.79}, "in_PBEsol": {"each_atom's_nearest_in_the_slab_ang": ["W 2.59, W 2.59, W 2.65, W 2.65"], "heights_over_the_clean_slab's_highest_atom_but_H_ang": [1.31], "largest_move_of_a_slab_atom_but_H_ang": 0.12, "bader_charge_e": 0.31, "atoms'_Hirshfeld_moments_muB": [0.0], "moment_of_the_cell_muB": 0.0, "work_function_eV": 3.75}}, "free_atom's_unpaired_electrons": {"PBEsol": 3.0, "r²SCAN+rVV10": 3.0, "RPBE": 3.0}, "bulk_metal_cohesive_energy_eV": {"PBEsol": 8.93, "r²SCAN+rVV10": 8.3, "RPBE": 7.48}, "clean_slab_in_PBEsol": {"work_function_eV": 4.0}, "other_runs": "Those of the lone adatom, the clean slab and the other references are in this pair's record of two atoms, and each smaller cluster's in its own.", "notes_on_the_results": {"doubts": ["With 6 Ta a learned potential gave a lower structure that came too near its periodic image, such as an endless chain, so a larger cell may hold a lower and longer shape.", "With 1, 2, 3, 4, 5 and 6 Ta a reacted structure lies lower in PBEsol, so the intact ones that the energies use are only metastable.", "The clean slab is magnetic in r²SCAN+rVV10, which may be an artefact, and the energies there include whatever of that magnetism the metal quenches."]}, "run_times": ["relaxations with a learned potential, and not DFT, 5 runs (102 atoms): 1 to 30 s each on one shared H100.", "search for a cluster's structures on the learned potential PET-MAD-S v1.6.0 (102 atoms): 804 s on 8 vCPUs (AMD EPYC).", "search for a cluster's structures on the learned potential PET-OMat-S v1.0.0 (102 atoms): 568 s on 8 vCPUs (AMD EPYC).", "PBEsol points of a first look at a cluster, in the DFT code, 10 runs (102 atoms): 128 to 795 s each on 8 vCPUs (AMD EPYC, AMD EPYC 9755, Intel Xeon).", "PBEsol points of a first look at a cluster (first steps chosen on PET-OMat-S v1.0.0, corrected to them), in the DFT code, 9 runs (102 atoms): 114 to 298 s each on 8 vCPUs (AMD EPYC, AMD EPYC 9755, Intel Xeon).", "PBEsol points of a first look at a cluster (first steps chosen on PET-MAD-S v1.6.0, corrected to them), in the DFT code, 6 runs (102 atoms): 116 to 537 s each on 8 vCPUs (AMD EPYC, AMD EPYC 9755, Intel Xeon).", "PBEsol points that relax a cluster (first steps chosen on PET-MAD-S v1.6.0, corrected to them), in the DFT code, 4 runs (102 atoms): 207 to 372 s each on 8 vCPUs (AMD EPYC, AMD EPYC 9755, Intel Xeon).", "PBEsol points that relax a cluster (first steps chosen on PET-OMat-S v1.0.0, corrected to them), in the DFT code, 4 runs (102 atoms): 107 to 612 s each on 8 vCPUs (AMD EPYC, AMD EPYC 9755, Intel Xeon).", "PBEsol points that relax a cluster, in the DFT code (102 atoms): 458 s on 8 vCPUs (Intel Xeon).", "PBEsol points that relax a cluster, with the search for lower states (first steps chosen on PET-MAD-S v1.6.0, corrected to them), in the DFT code, 3 runs (102 atoms): 472 to 1,911 s each on 32 vCPUs (Intel Xeon).", "PBEsol points that relax a cluster, with the search for lower states (first steps chosen on PET-OMat-S v1.0.0, corrected to them), in the DFT code (102 atoms): 1,653 s on 32 vCPUs (Intel Xeon).", "r²SCAN+rVV10 points that relax a cluster, with the search for lower states (first steps chosen on PET-MAD-S v1.6.0, corrected to them), in the DFT code (102 atoms): 7,600 s on 32 vCPUs (Intel Xeon).", "RPBE points that relax a cluster, with the search for lower states (first steps chosen on PET-MAD-S v1.6.0, corrected to them), in the DFT code (102 atoms): 680 s on 32 vCPUs (Intel Xeon).", "PBEsol single points of a cluster lifted off its slab, with the search for lower states, in the DFT code, 2 runs (6 atoms): 350 to 1,051 s each on 8 vCPUs (AMD EPYC 9755, Intel Xeon).", "r²SCAN+rVV10 points that relax a cluster, with the search for lower states (first steps chosen on PET-OMat-S v1.0.0, corrected to them), in the DFT code (102 atoms): 4,720 s on 32 vCPUs (Intel Xeon).", "RPBE points that relax a cluster, with the search for lower states (first steps chosen on PET-OMat-S v1.0.0, corrected to them), in the DFT code (102 atoms): 3,036 s on 32 vCPUs (Intel Xeon)."]}